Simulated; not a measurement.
{"material": "I-42d SiO₂(100) on Pnma ScAlO₃(100)", "family": "junctions of semiconductors and insulators", "design": {"substrate": "ScAlO3", "film": "SiO2 I-42d", "fit": 1}, "method": "One abrupt interface between two stoichiometric slabs in vacuum, at 0 K, with the film strained to the substrate. Indices are on the axes of each space group's standard setting. Each crystal was relaxed beforehand in r²SCAN+rVV10 in VASP. The learned potential PET-MAD ranked its faces and endings, and with D3 chose the arrangement, and but for magnetic metals and some other magnets set the film's thinning and inner displacements and each slab's far face, which DFT holds as they are. r²SCAN+rVV10 in our DFT code (PAW, 480 eV, dipole correction) relaxed up to 6 Å on each side of the interface, and the same atoms of each slab alone, for up to three pairs of endings. The values are those of the pair with the highest work of separation less the cost of its two cuts, which is the potential's less what the bare slabs gain in DFT. Band edges are those of the unstrained bulk crystals in HSE06, plus any spin–orbit shift from r²SCAN in VASP, lined up by the atoms' potentials in each slab's middle, and followed to the interface along any field there.", "check_against_measurements": {"summary": "The valence offsets were compared with published measurements on 103 pairs, whatever face was measured, and the conduction offsets on 40, many of them derived from measured gaps. They were 0.91 and 0.93 eV off (root mean square). Half of the valence offsets were within 0.38 eV, but 19 missed by over 1 eV, and the worst by 3.9 eV. Sorted afterwards, those with a face that is said to be made neutral by a partly filled plane, or with a warning of a field, did no better than predicting no change, and those with a gap of over 6 eV were about 1.2 eV off. The work and the dipole are unchecked. About a fifth of the library was added after this comparison: most of its magnets, ordered alloys and semimetals, every crystal of over 24 atoms, and those with Pr, Nd or a noble gas.", "properties": {"valence offset": {"bar": "missed, with a mean error in a change of 0.92 eV, against a bar of 0.35 and 1.76 for predicting no change", "least_change_taken_as_resolved": "0.95 eV"}, "conduction offset": {"bar": "missed, with a mean error in a change of 0.70 eV, against a bar of 0.35 and 1.42 for predicting no change", "least_change_taken_as_resolved": "0.95 eV"}}}, "known_limit": "Our DFT code often warns that a k-mesh, which is shifted off Γ, lacks the crystal's symmetry. For 107 bulk crystals with that warning, the HSE06 gaps were within 0.1 eV of VASP's. Its effect on the slabs is untested.", "warnings": ["Nothing tests how far the two crystals would react in time, or whether this interface could be grown. Other faces, endings or oxygen contents can give very different values."], "caution": "Some of these results are doubtful; see the notes after them.", "substrate": {"formula": "ScAlO3", "space_group": "Pnma", "lattice_lengths_A": [5.224, 7.183, 4.926], "face": "(100)", "cells_in_the_ending": 1, "outer_planes_before_relaxing": "O₂, ScO at 0.7 Å, Al₂O at 1.1 Å, Sc at 1.4 Å", "on_the_relaxed_bare_face": "each element's outermost atom lies at a depth of 0.0 Å for O, 0.6 Å for Sc and 0.9 Å for Al", "hse06_gap_eV": 6.54, "r2scan_rvv10_gap_without_spin_orbit_coupling_eV": 5.15, "spin_orbit_coupling_included": false, "bare_ionisation_energy_eV": 7.93, "bare_electron_affinity_eV": 1.39}, "film": {"formula": "SiO2", "space_group": "I-42d", "lattice_lengths_A": [4.886, 4.886, 7.298], "face": "(100)", "cells_in_the_ending": 1, "outer_planes_before_relaxing": "O, O at 0.7 Å, Si₂ at 1.2 Å, O at 1.7 Å (the cut goes through a plane of O₂, and leaves it partly filled, with O)", "on_the_relaxed_bare_face": "each element's outermost atom lies at a depth of 0.0 Å for O and 1.2 Å for Si", "note": "The lattice lengths are the unstrained crystal's, and the bare levels the strained film's.", "hse06_gap_eV": 7.83, "r2scan_rvv10_gap_without_spin_orbit_coupling_eV": 6.53, "spin_orbit_coupling_included": false, "bare_ionisation_energy_eV": 9.78, "bare_electron_affinity_eV": 1.95}, "fit": "1 cell of SiO₂(100) on 1 of ScAlO₃(100), with [010] along [001], in 35.4 Å² and 118 atoms; the film is strained by +0.8% and −1.6% in the plane and +0.4% along its normal", "values": {"valence_offset_eV": -1.93, "conduction_offset_eV": -0.63, "work_of_separation_J_per_m2": 2.25, "shortest_distance_across_A": 1.6, "interface_dipole_eV": -0.07, "alignment": "staggered (type II), with the lower conduction edge in SiO₂ and the higher valence edge in ScAlO₃"}, "standard_errors": {}, "definitions": {"valence_offset_eV": "The film's valence edge less the substrate's.", "conduction_offset_eV": "The film's conduction edge less the substrate's.", "work_of_separation_J_per_m2": "The energy to part the interface into two relaxed slabs, with the film still strained.", "shortest_distance_across_A": "The shortest distance between an atom of the substrate and one of the film.", "interface_dipole_eV": "How far joining raises the film's levels against the substrate's, from where a common vacuum level puts them."}, "search": ["the learned potential PET-MAD, with D3's dispersion, relaxed 32 placings, and has a work of separation of 2.40 J/m² for this one", "ScAlO₃ ends, before relaxing and in one cell of its face, in O₂, ScO at 0.7 Å, Al₂O at 1.1 Å, Sc at 1.4 Å", "SiO₂ ends, before relaxing and in one cell of its face, in O, O at 0.7 Å, Si₂ at 1.2 Å, O at 1.7 Å (the cut goes through a plane of O₂, and leaves it partly filled, with O)"], "other_endings": [], "bonding": "shortest distance across 1.60 Å (Si–O, the film's atom first); contacts within 1.17 times their covalent radii and 0.7 Å of both atoms' shortest: Si–O 2.8 per nm² at 1.60 Å, O–Al 2.8 per nm² at 1.83 Å, O–Sc 5.7 per nm² at 2.24–2.36 Å", "structure": {"cell_A": [[4.926, 0.0, 0.0], [0.0, 7.183, 0.0], [0.0, 0.0, 51.2]], "symbols": "O O Sc O Al Al O Sc O O O O Sc O Al Al O Sc O O O O Sc O Al Al O Sc O O O O Sc O Al Al O Sc O O O O Sc O Al Al O Sc O O O O Sc O Al Al O Sc O O O O Sc O Al Al O Sc O O O O Si Si O O O O Si Si O O O O Si Si O O O O Si Si O O O O Si Si O O O O Si Si O O O O Si Si O O O O Si Si O O", "substrate_atoms": 70, "positions_from_the_learned_potential_A": [[3.26, 3.43, 6.79], [3.26, 0.16, 6.79], [2.61, 5.39, 7.39], [0.54, 1.8, 7.32], [4.82, 0.12, 7.74], [4.82, 3.47, 7.74], [4.58, 5.39, 7.71], [2.49, 1.8, 7.79], [1.48, 4.02, 8.62], [1.48, 6.75, 8.63], [4.0, 3.17, 9.31], [4.0, 0.42, 9.31], [0.15, 5.39, 9.87], [1.85, 1.8, 9.97], [2.45, 0.03, 10.23], [2.45, 3.56, 10.23], [3.04, 5.39, 10.4], [4.83, 1.8, 10.64], [0.96, 4.04, 11.27], [0.96, 6.74, 11.27], [3.4, 3.16, 11.84], [3.4, 0.43, 11.84], [2.36, 5.39, 12.49], [0.59, 1.8, 12.63], [0.0, 0.0, 12.85], [0.0, 3.59, 12.85], [4.34, 5.39, 13.08], [2.57, 1.8, 13.22], [1.52, 4.03, 13.87], [1.52, 6.75, 13.87], [3.98, 3.16, 14.45], [3.98, 0.43, 14.45], [0.1, 5.39, 15.1], [1.88, 1.8, 15.24], [2.46, 0.0, 15.47], [2.46, 3.59, 15.47], [3.05, 5.39, 15.69], [4.82, 1.8, 15.83], [0.94, 4.03, 16.48], [0.94, 6.75, 16.48], [3.4, 3.16, 17.06], [3.4, 0.43, 17.06], [2.36, 5.39, 17.71], [0.59, 1.8, 17.85], [0.0, 0.0, 18.08], [0.0, 3.59, 18.08], [4.34, 5.39, 18.3], [2.57, 1.8, 18.44], [1.52, 4.03, 19.1], [1.52, 6.75, 19.1], [3.97, 3.16, 19.65], [3.99, 0.46, 19.69], [0.1, 5.36, 20.31], [1.88, 1.79, 20.48], [2.47, 7.18, 20.71], [2.46, 3.61, 20.66], [3.05, 5.39, 20.91], [4.83, 1.85, 21.07], [0.91, 3.98, 21.65], [0.96, 6.68, 21.69], [3.46, 3.19, 22.24], [3.36, 0.46, 22.37], [2.37, 5.32, 22.98], [0.54, 1.68, 23.1], [4.92, 7.07, 23.15], [0.01, 3.7, 23.36], [4.26, 5.42, 23.51], [2.47, 2.08, 23.6], [1.63, 3.86, 24.11], [1.33, 6.72, 24.42], [0.84, 6.64, 44.41], [2.66, 4.6, 43.77], [1.43, 5.7, 43.38], [3.77, 4.08, 42.8], [0.31, 4.59, 42.7], [3.46, 2.8, 41.94], [2.12, 6.26, 41.96], [0.42, 1.02, 41.29], [4.09, 1.85, 40.74], [1.62, 0.05, 40.78], [2.88, 0.92, 40.26], [1.05, 6.39, 39.53], [4.58, 2.8, 39.53], [2.81, 4.59, 38.83], [1.58, 5.49, 38.3], [4.05, 3.7, 38.3], [0.35, 4.59, 37.76], [3.51, 2.8, 37.07], [2.12, 6.39, 37.07], [0.35, 1.0, 36.37], [4.05, 1.9, 35.84], [1.58, 0.11, 35.84], [2.82, 1.0, 35.31], [1.05, 6.39, 34.62], [4.58, 2.8, 34.62], [2.81, 4.59, 33.92], [1.58, 5.49, 33.39], [4.05, 3.7, 33.39], [0.35, 4.59, 32.86], [3.51, 2.8, 32.17], [2.12, 6.39, 32.17], [0.35, 1.0, 31.47], [4.05, 1.9, 30.94], [1.58, 0.11, 30.94], [2.82, 1.0, 30.4], [1.08, 6.43, 29.66], [4.58, 2.87, 29.78], [2.74, 4.58, 28.93], [1.52, 5.5, 28.42], [4.01, 3.69, 28.52], [0.27, 4.62, 27.94], [3.58, 2.61, 27.4], [1.99, 6.33, 27.11], [0.66, 1.28, 26.3], [4.18, 2.02, 26.03], [1.71, 0.12, 25.87], [3.12, 0.88, 25.48], [4.07, 3.04, 24.83]], "relaxed_positions_A": [[3.26, 3.43, 6.79], [3.26, 0.16, 6.79], [2.61, 5.39, 7.39], [0.54, 1.8, 7.32], [4.82, 0.12, 7.74], [4.82, 3.47, 7.74], [4.58, 5.39, 7.71], [2.49, 1.8, 7.79], [1.48, 4.02, 8.62], [1.48, 6.75, 8.63], [4.0, 3.17, 9.31], [4.0, 0.42, 9.31], [0.15, 5.39, 9.87], [1.85, 1.8, 9.97], [2.45, 0.03, 10.23], [2.45, 3.56, 10.23], [3.04, 5.39, 10.4], [4.83, 1.8, 10.64], [0.96, 4.04, 11.27], [0.96, 6.74, 11.27], [3.4, 3.16, 11.84], [3.4, 0.43, 11.84], [2.36, 5.39, 12.49], [0.59, 1.8, 12.63], [0.0, 0.0, 12.85], [0.0, 3.59, 12.85], [4.34, 5.39, 13.08], [2.57, 1.8, 13.22], [1.52, 4.03, 13.87], [1.52, 6.75, 13.87], [3.98, 3.16, 14.45], [3.98, 0.43, 14.45], [0.1, 5.39, 15.1], [1.88, 1.8, 15.24], [2.46, 0.0, 15.47], [2.46, 3.59, 15.47], [3.05, 5.39, 15.69], [4.82, 1.8, 15.83], [0.94, 4.03, 16.48], [0.94, 6.75, 16.48], [3.4, 3.16, 17.06], [3.4, 0.43, 17.06], [2.36, 5.39, 17.71], [0.59, 1.8, 17.85], [0.0, 0.0, 18.08], [0.0, 3.59, 18.08], [4.34, 5.39, 18.3], [2.57, 1.8, 18.44], [1.52, 4.03, 19.1], [1.52, 6.75, 19.1], [3.98, 3.16, 19.66], [3.99, 0.45, 19.7], [0.1, 5.36, 20.31], [1.88, 1.79, 20.48], [2.47, 7.18, 20.71], [2.46, 3.61, 20.67], [3.06, 5.39, 20.92], [4.83, 1.86, 21.08], [0.92, 3.97, 21.65], [0.95, 6.68, 21.7], [3.46, 3.19, 22.24], [3.34, 0.45, 22.38], [2.37, 5.32, 22.98], [0.53, 1.68, 23.11], [4.91, 7.06, 23.16], [0.01, 3.7, 23.37], [4.26, 5.41, 23.52], [2.47, 2.08, 23.6], [1.63, 3.86, 24.12], [1.32, 6.72, 24.44], [0.83, 6.64, 44.41], [2.65, 4.6, 43.77], [1.42, 5.71, 43.38], [3.76, 4.08, 42.8], [0.3, 4.59, 42.7], [3.45, 2.8, 41.94], [2.11, 6.26, 41.96], [0.42, 1.03, 41.29], [4.08, 1.86, 40.74], [1.61, 0.06, 40.78], [2.87, 0.92, 40.26], [1.04, 6.39, 39.53], [4.57, 2.8, 39.53], [2.8, 4.59, 38.83], [1.57, 5.49, 38.3], [4.04, 3.7, 38.3], [0.34, 4.6, 37.76], [3.5, 2.8, 37.07], [2.11, 6.39, 37.07], [0.34, 1.0, 36.37], [4.04, 1.9, 35.84], [1.57, 0.11, 35.84], [2.81, 1.0, 35.31], [1.04, 6.39, 34.62], [4.57, 2.8, 34.62], [2.8, 4.59, 33.92], [1.57, 5.49, 33.39], [4.04, 3.7, 33.39], [0.34, 4.6, 32.86], [3.5, 2.8, 32.17], [2.11, 6.39, 32.17], [0.34, 1.0, 31.47], [4.04, 1.9, 30.94], [1.57, 0.11, 30.94], [2.81, 1.01, 30.41], [1.07, 6.42, 29.67], [4.58, 2.88, 29.79], [2.71, 4.55, 28.93], [1.51, 5.49, 28.42], [4.0, 3.68, 28.51], [0.24, 4.63, 27.94], [3.58, 2.59, 27.41], [1.99, 6.34, 27.12], [0.68, 1.29, 26.32], [4.18, 2.01, 26.04], [1.72, 0.12, 25.87], [3.14, 0.85, 25.5], [4.07, 3.04, 24.84]], "largest_force_eV_per_A": 0.029}, "notes_on_the_results": {"warnings": ["Alone, the slab of SiO₂ has states deep in its gap, as a face that isn't fully reconstructed does. Its bare levels, the dipole and the work may therefore be far from a real surface's, and so may the line-up where the crystals hardly bond.", "Alone, the slab of SiO₂ has rearranged, moving an atom of O by 2.1 Å. Its bare levels are that slab's, and the work is measured against it."]}, "run_times": ["structure search with the learned potential PET-MAD and D3 (118 atoms): 310 s on 16 vCPUs (Intel Xeon).", "r²SCAN+rVV10 potentials and edges of a bulk crystal in our DFT code, 2 runs (6 to 20 atoms): 5 to 6 s each on 16 vCPUs (AMD EPYC).", "HSE06 band edges of a bulk crystal in our DFT code, 2 runs (6 to 20 atoms): 8 to 11 s each on 16 vCPUs (AMD EPYC).", "r²SCAN+rVV10 relaxation of a slab in our DFT code, 3 runs (48 to 118 atoms): 55 to 169 s each on 16 vCPUs (Intel Xeon).", "r²SCAN+rVV10 single point of a slab in our DFT code, 3 runs (48 to 118 atoms): 22 to 147 s each on 16 vCPUs (AMD EPYC, Intel Xeon)."]}